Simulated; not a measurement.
{"series": "Adsorption of the compounds MH4 on fluorinated monoclinic HfO₂(-111), with 18.3 F per nm²", "what_changes": "the central atom M", "about": "These values are gathered from the members' own records, and the series may have further members that aren't given here. A pair of members is compared in the methods that have both. The methods disagree on it if two put it in opposite orders, each by more than any stated margin, and it's otherwise too close to tell if one is within that margin. Signs are counted likewise. A percentage is null where the mean size is within the margin. Agreement between methods doesn't show that they're right.", "quantities": [{"quantity": "adsorption energy, in eV", "methods_and_checks": ["Plane-wave PAW DFT, with one adsorbate in a periodic slab's cell. A learned potential proposed the poses, r²SCAN+rVV10 relaxed the best, and the other functionals took its lowest structure, which they relaxed again on metals and left as it was elsewhere, so another form may be lower in them. Each value is for the lowest structure found in which the adsorbate stays whole, counted from the clean slab and the free adsorbate, and is negative for binding. A member that reacted in every start, or in effect in its lowest structure, is missing. Reactions weren't searched for and no barrier was calculated, so a member with no remark on a lower product may be only metastable too. Members can also differ in their cell, as each one's coverage shows, and unlike surfaces in their slab's thickness and in how fully they're ended."], "members": [{"member": "CH4", "note": "0.8 per nm²; no bond to the surface; counted from a metastable form of the clean slab; its class is unchecked against measurements", "r²SCAN+rVV10": -0.19, "rev-vdW-DF2": -0.13, "RPBE-D3": -0.17, "HSE06-D3": -0.2, "ωB97M-V": -0.2}, {"member": "SiH4", "note": "0.8 per nm²; H partly bonded to the surface's Hf at 2.41 Å; counted from a metastable form of the clean slab; its class is unchecked against measurements", "r²SCAN+rVV10": -0.31, "rev-vdW-DF2": -0.22, "RPBE-D3": -0.15, "HSE06-D3": -0.37, "ωB97M-V": -0.34}, {"member": "GeH4", "note": "0.8 per nm²; H partly bonded to the surface's Hf at 2.38 Å; counted from a metastable form of the clean slab; its class is unchecked against measurements", "r²SCAN+rVV10": -0.32, "rev-vdW-DF2": -0.22, "RPBE-D3": -0.17, "HSE06-D3": -0.38, "ωB97M-V": -0.34}], "agreement": {"margin": 0.05, "all methods": {"on_each_member's_sign": {"agree": 3, "disagree": 0}, "on_each_pair's_order": {"agree": 0, "disagree": 0, "too_close_to_tell": 3}}, "rev-vdW-DF2 against r²SCAN+rVV10": {"on_each_member's_sign": {"agree": 3, "disagree": 0}, "on_each_pair's_order": {"agree": 2, "disagree": 0, "too_close_to_tell": 1}, "mean_difference": 0.0833, "mean_absolute_difference_as_percent_of_the_mean_size": 30.5, "mean_absolute_difference_in_changes_between_members_as_percent_of_their_mean_size": 30.8}, "RPBE-D3 against r²SCAN+rVV10": {"on_each_member's_sign": {"agree": 3, "disagree": 0}, "on_each_pair's_order": {"agree": 0, "disagree": 0, "too_close_to_tell": 3}, "mean_difference": 0.11, "mean_absolute_difference_as_percent_of_the_mean_size": 40.2, "mean_absolute_difference_in_changes_between_members_as_percent_of_their_mean_size": 107.7}, "HSE06-D3 against r²SCAN+rVV10": {"on_each_member's_sign": {"agree": 3, "disagree": 0}, "on_each_pair's_order": {"agree": 2, "disagree": 0, "too_close_to_tell": 1}, "mean_difference": -0.0433, "mean_absolute_difference_as_percent_of_the_mean_size": 15.9, "mean_absolute_difference_in_changes_between_members_as_percent_of_their_mean_size": 38.5}, "ωB97M-V against r²SCAN+rVV10": {"on_each_member's_sign": {"agree": 3, "disagree": 0}, "on_each_pair's_order": {"agree": 2, "disagree": 0, "too_close_to_tell": 1}, "mean_difference": -0.02, "mean_absolute_difference_as_percent_of_the_mean_size": 7.3, "mean_absolute_difference_in_changes_between_members_as_percent_of_their_mean_size": 15.4}}}]}